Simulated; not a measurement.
{"reaction": "Rh(EtCp)(cod) + HCOOH → Rh(HCOO)(cod) + EtCpH", "what": "Protolysis in the gas: the HCOO of HCOOH takes the place of EtCp on Rh, and that leaves with its H.", "abbreviations": {"EtCpH": "1-ethylcyclopentadiene, C7H10", "EtCp": "ethylcyclopentadienyl, C7H9", "cod": "1,5-cyclooctadiene, C8H12", "HCOO": "formate"}, "about": "One reaction of two uncharged molecules in the gas. The first is a precursor for atomic layer or chemical vapour deposition, a fragment of one or the product of its earlier exchanges, and the other a co-reactant, etchant, by-product or radical that it may meet. Such reactions run where doses overlap, and are only analogues of those on a surface. The reaction was listed by rule, so the same pair may react faster in another way, and its molecules may never have been made. Each is taken as a monomer, though some, such as BH3 and many of Al's, dimerise. Formulas show which atoms are joined, and no multiple bonds.", "method": {"program": "PySCF 2.15.1, in Gaussian basis sets with density fitting. Elements beyond Kr have scalar-relativistic core potentials, and lighter ones no relativity.", "search": "The learned potential OrbMol-v2 searched each molecule's shapes, conformers and spins. It sought the path from random guesses with the bonds half made, and by drawing the free molecules together, and followed each saddle down on both sides. Isomers of one complex are taken to interconvert freely.", "structures": "The lowest few forms of each molecule and the lowest path's saddles were relaxed in ωB97X-D3(BJ), in def2-TZVP with def2-SVP on C and H. So were that path's intermediates, and the reactants' complex and the deepest one where the potential binds them by over 34 kJ/mol, in one whole spin. That functional also gave the harmonic vibrations (by finite differences), the dipoles, the Mayer bond orders and the Hirshfeld charges, whose free atoms are spherical, spin-restricted Hartree–Fock ones.", "energies": "Single points on those structures in def2-TZVPD, with no counterpoise correction. ωB97M-V is the main method, and each molecule has the spin that is lowest in it. Open shells are unrestricted, and so is a singlet saddle, pair's complex or molecule with a partly filled d shell, where ωB97X-D3(BJ) finds that lower. Those states were tested for stability only in that functional, from which the others start. The d⁰ molecules of Cr, Ru and Os were tested too, unless a doubt says otherwise, but are taken as open shells only where all four functionals prefer that by 8 kJ/mol or more, since exact exchange favours it. Other singlet molecules are restricted and untested. r²SCAN has no exact exchange, and usually puts barriers too low. Spin–orbit coupling is left out, but for the levels of free O, OH and halogen atoms, which are from separate first-order PBE0 runs in our DFT code.", "thermal_terms": "Ideal gases at 1 bar, of rigid rotors with unscaled harmonic vibrations, each in one conformer. The entropy of modes under about 100 cm⁻¹ is damped by Grimme's formula. All the methods share these terms.", "rates": "Transition-state theory from the free reactants over each saddle, with Eckart's tunnelling. That is in series with their meeting, as hard spheres 5 Å across, and with the products' parting, by detailed balance with such a meeting (or for a single product, with its falling apart at kT/h). They're forward rates, in the limit of high pressure, with any complex in a steady state. An error of 10 kJ/mol changes one eightfold at 300 °C. The shared entropies' error can be tenfold too, and isn't in the spread."}, "known_errors": ["Against measurements on small molecules, ωB97M-V missed three of our five marks. Its reaction enthalpies are off by 7 kJ/mol on average (8%) in 27 cases with no transition metal, which passed, and by 20 (24%) in 14 with one, which missed. Its 16 rates of abstraction are off threefold on average, which passed. Its 12 other rates are off twentyfold, and their changes between like cases by 106%, which missed. The worst are its only two of transition metals: Ti(NMe2)4 with NH3 is ten million times too slow, for no known reason, and Fe(CO)4 with H2, which changes spin, 20,000 times too fast. Its 20 activation energies are off by 7 kJ/mol (42%), which missed. In that order CCSD(T), which lacks that Ti case, is off by 6%, 16%, elevenfold, eightfold and 21%. Four more cases have no calculated rate. Nearly all the rates are of silanes and germanes, and none is of Mo, W, Ru, Rh or Ir, nor of an exchange between centres, a silylation, an addition to an oxo or a transfer of O.", "In 47 random cases with a rate, most of them small, a separate search from other random starts gave one over ten times higher in 1 (2%), by 300,000 times, and over ten times lower in 2.", "DFT refines only the potential's lowest saddle for a stage, unless that fails. "], "molecules": {"Rh(EtCp)(cod)": {"spin": "singlet", "reacting_bonds": ["Rh–C 2.21 Å, order 0.45; summed over that group's 5 donor atoms, 1.80"], "charges_e": ["Rh +0.35"], "dipole_D": 0.41, "symmetry_number": 1}, "HCOOH": {"spin": "singlet", "reacting_bonds": ["H–O 0.97 Å, order 0.95"], "dipole_D": 1.52, "symmetry_number": 1}, "Rh(HCOO)(cod)": {"spin": "singlet", "reacting_bonds": ["Rh–O 2.14 Å, order 0.39; summed over that group's 2 donor atoms, 0.78"], "charges_e": ["Rh +0.37"], "dipole_D": 2.69, "symmetry_number": 2}, "EtCpH": {"spin": "singlet", "reacting_bonds": ["H–C 1.11 Å, order 0.92"], "dipole_D": 0.76, "symmetry_number": 1}}, "reaction_enthalpy_at_298_K_kJ_mol": {"ωB97M-V": 71.5, "PW6B95-D3(BJ)": 72.7, "PBE0-D3(BJ)": 76.3, "r²SCAN-D4": 63.0, "range": "13.3 kJ/mol, 19% of their mean size", "signs": "agree"}, "of_which_zero_point_kJ_mol": -3.2, "reaction_entropy_at_298_K_J_mol_K": 21.4, "ωB97M-V_reaction_free_energy_at_1_bar_kJ_mol": {"100 °C": 63.5, "200 °C": 61.1, "300 °C": 58.8, "400 °C": 56.6}, "paths": [{"whole_spin": "singlet", "tries": 208, "path": "The lowest found. A lower one may exist.", "stages": [{"saddle_between": "the reactants' complex and the products' complex, by descents on the potential, whose saddle is like this one", "imaginary_mode_cm-1": "1487i", "enthalpy_over_the_free_reactants_at_298_K_kJ_mol": {"ωB97M-V": 104.6, "PW6B95-D3(BJ)": 103.9, "PBE0-D3(BJ)": 92.4, "r²SCAN-D4": 71.9, "range": "32.7 kJ/mol, 35% of their mean size", "signs": "agree"}, "of_which_zero_point_kJ_mol": -11.0, "entropy_at_298_K_J_mol_K": -172.6, "parting": ["Rh–C 2.31 Å, order 0.40; summed over that group's 5 donor atoms, 0.74", "H–O 1.22 Å, order 0.46"], "forming": ["Rh–O 2.14 Å, order 0.27", "H–C 1.41 Å, order 0.43"], "charge_on_the_first_reactants_atoms_e": 0.1, "structure_Å": "Rh 0.00 0.00 0.00; C -5.02 1.90 1.28; H -4.25 1.84 2.07; H -5.71 2.71 1.54; H -5.59 0.95 1.30; C -4.38 2.13 -0.08; H -3.84 3.10 -0.08; H -5.16 2.24 -0.85; C -3.42 1.05 -0.52; C -3.07 -0.09 0.18; H -3.43 -0.39 1.16; C -2.08 -0.82 -0.59; H -1.83 -1.87 -0.43; C -1.85 -0.10 -1.79; H -1.29 -0.44 -2.66; C -2.63 1.10 -1.74; H -2.95 1.63 -2.65; C 1.64 0.40 1.27; H 1.29 1.18 1.95; C 1.96 0.80 -0.04; H 1.83 1.86 -0.28; C 2.90 0.03 -0.96; H 3.46 0.75 -1.58; H 3.65 -0.51 -0.36; C 2.12 -0.93 -1.87; H 2.76 -1.76 -2.22; H 1.80 -0.39 -2.78; C 0.87 -1.47 -1.21; H 0.12 -1.84 -1.91; C 0.79 -1.95 0.11; H -0.05 -2.62 0.34; C 1.98 -2.09 1.04; H 1.85 -2.99 1.66; H 2.89 -2.26 0.45; C 2.13 -0.86 1.95; H 3.18 -0.74 2.29; H 1.53 -1.00 2.86; O -0.67 1.86 0.81; C -0.85 2.95 0.23; H -0.74 3.88 0.84; O -1.14 3.12 -0.99; H -1.71 2.11 -1.38"}], "lowest_complexes_found": [{"what": "the reactants' complex", "enthalpy_over_the_free_reactants_at_298_K_kJ_mol": {"ωB97M-V": -35.0, "PW6B95-D3(BJ)": -33.9, "PBE0-D3(BJ)": -33.4, "r²SCAN-D4": -34.9, "range": "1.6 kJ/mol, 5% of their mean size", "signs": "agree"}, "entropy_at_298_K_J_mol_K": -165.1, "parting": ["Rh–C 2.20 Å, order 0.46; summed over that group's 5 donor atoms, 1.84", "H–O 0.99 Å, order 0.86"], "forming": ["Rh–O 3.49 Å, order 0.00", "H–C 2.60 Å, order 0.03"], "charge_on_the_first_reactants_atoms_e": 0.04}]}], "rates": {"°C": [100, 200, 300, 400], "log10_rate_constant_cm3_per_molecule_and_s": {"ωB97M-V": [-29.5, -26.6, -24.6, -23.1], "PW6B95-D3(BJ)": [-29.4, -26.5, -24.5, -23.1], "PBE0-D3(BJ)": [-27.9, -25.3, -23.5, -22.2], "r²SCAN-D4": [-25.2, -23.1, -21.6, -20.6], "range": [4.3, 3.5, 3.0, 2.5]}, "ωB97M-V_log10_chance_per_collision": [-20.0, -17.1, -15.2, -13.8], "ωB97M-V_limited_at_300_°C_by": "a saddle", "ωB97M-V_tunnelling_factor_at_the_highest_saddle": [4.5, 2.5, 1.8, 1.6]}, "doubts": ["Some of these results are doubtful; see the notes after them."], "notes_on_the_results": {"doubts": ["On the potential the singlet saddle's descent towards the reactants stops in a strained form, about 90 kJ/mol over them. The way between the two wasn't sought, so the barrier may be higher."]}, "run_times": ["search over shapes, conformers and spins, with the learned potential OrbMol-v2, 2 runs (25 to 37 atoms): 136 to 287 s each on 16 vCPUs (AMD EPYC).", "ωB97X-D3(BJ) relaxations and vibrations, and single points in four functionals, in PySCF, 2 runs (25 to 37 atoms): 1,866 to 8,662 s each on 16 vCPUs (Intel Xeon).", "search over shapes, conformers and spins, with the learned potential OrbMol-v2, 2 runs (5 to 17 atoms): 21 to 39 s each on 4 vCPUs (AMD EPYC).", "ωB97X-D3(BJ) relaxations and vibrations, and single points in four functionals, in PySCF, 2 runs (5 to 17 atoms): 63 to 633 s each on 4 vCPUs (AMD EPYC).", "search for a reaction's path, with the learned potential OrbMol-v2, 2 runs (42 atoms): 3,396 to 7,176 s each on 16 vCPUs (AMD EPYC).", "ωB97X-D3(BJ) saddle search and vibrations, and single points in four functionals, in PySCF (42 atoms): 5,803 s on 32 vCPUs (AMD EPYC).", "ωB97X-D3(BJ) relaxation of a complex, its vibrations, and single points in four functionals, in PySCF (42 atoms): 8,720 s on 32 vCPUs (AMD EPYC)."]}